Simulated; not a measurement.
{"material": "P2₁/c MoO₂(10-1) on Cmcm SnSe(010)", "family": "metals on semiconductors and insulators", "design": {"substrate": "SnSe Cmcm", "film": "MoO2", "fit": 1}, "method": "One abrupt interface between two stoichiometric slabs in vacuum, at 0 K, with the film strained to the substrate. Indices are on the axes of each space group's standard setting. Each crystal was relaxed beforehand in r²SCAN+rVV10 in VASP. The learned potential PET-MAD ranked its faces and endings, and with D3 chose the arrangement, and but for magnetic metals and some other magnets set the film's thinning and inner displacements and each slab's far face, which DFT holds as they are. r²SCAN+rVV10 in our DFT code (PAW, 480 eV, dipole correction) relaxed up to 6 Å on each side of the interface, and the same atoms of each slab alone, for up to three pairs of endings. The values are those of the pair with the highest work of separation less the cost of its two cuts, which is the potential's less what the bare slabs gain in DFT. Band edges are those of the unstrained bulk crystals in HSE06, plus any spin–orbit shift from r²SCAN in VASP, lined up by the atoms' potentials in each slab's middle, and followed to the interface along any field there.", "check_against_measurements": {"summary": "The barriers were compared with published measurements on 249 pairs, whatever face was measured and with a pair's two barriers related by its measured gap, and were 0.45 eV off for electrons and 0.53 for holes (root mean square), with the largest misses on wide gaps. Their differences between two substrates under one metal beat predicting none, though for electrons only narrowly without the gaps of over 5 eV, but those between two metals on one substrate didn't: they were 0.44 eV off against 0.38, though 70% of those measured at 0.2 eV or more had the right sign. The works were compared with those of 62 pairs, mostly from liquid drops on ceramics or glass and then raised by 28% (the median by which the solid metals' calculated surface energies exceed their liquids' measured surface tensions), and were 0.76 J/m² too high on average, most of all on nitrides, SiC and diamond, and their differences were worse than predicting none (1.04 against 0.54 J/m²). The dipole is unchecked. Where two metals' barriers were calculated to differ by 0.65 eV or more, the measured difference was typically a third of that, so a ranking of metals is the calculation's, and may not hold in real contacts. The 25 electron barriers that were calculated at 0.6 eV or less, with 1.5 eV or more for holes, were 0.5 eV too low on average. About a fifth of the library was added after this comparison: most of its magnets, ordered alloys and semimetals, every crystal of over 24 atoms, and those with Pr, Nd or a noble gas. Eleven electron barriers with those metals, seven of them Cr's, were then 0.77 eV off, or 0.43 without Cr on BN, which was 2.2 eV too low. Three more were stopped unfinished.", "properties": {"electron barrier": {"bar": "missed, with an error in a change of substrate of 0.63 eV, against a bar of 0.40 and 1.31 for predicting no change", "least_change_taken_as_resolved": "0.65 eV"}, "hole barrier": {"bar": "missed, with an error in a change of substrate of 0.80 eV, against a bar of 0.40 and 1.71 for predicting no change", "least_change_taken_as_resolved": "0.8 eV"}}, "failed": {"a barrier's change between two metals on one substrate": "an error of 0.44 eV, against a bar of 0.40 and 0.38 for predicting no change", "work of separation": "an error in a change of 1.04 J/m², against a bar of 0.45 and 0.54 for predicting no change"}}, "known_limit": "Against measurements of liquid metals on crystals with a gap, this method's works of separation did worse than predicting no change. They are those of ideal, clean faces, and can be many times the measured ones, above all on diamond, SiC and nitrides. Our DFT code often warns that a k-mesh, which is shifted off Γ, lacks the crystal's symmetry. For 107 bulk crystals with that warning, the HSE06 gaps were within 0.1 eV of VASP's. Its effect on the slabs is untested.", "warnings": ["MoO₂ is taken to have no magnetic order, and so has no spin here, whether or not r²SCAN would give it a moment.", "Nothing tests how far the two crystals would react in time, or whether this interface could be grown. Other faces, endings or oxygen contents can give very different values."], "caution": "Some of these results are doubtful; see the notes after them.", "substrate": {"formula": "SnSe", "space_group": "Cmcm", "lattice_lengths_A": [4.255, 11.738, 4.228], "face": "(010)", "cells_in_the_ending": 1, "outer_planes_before_relaxing": "SnSe, SnSe at 2.8 Å", "on_the_relaxed_bare_face": "each element's outermost atom lies at a depth of 0.0 Å for Sn and 0.3 Å for Se", "hse06_gap_eV": 0.49, "r2scan_rvv10_gap_without_spin_orbit_coupling_eV": 0.32, "spin_orbit_coupling_included": true, "bare_ionisation_energy_eV": 4.41, "bare_electron_affinity_eV": 3.92}, "film": {"formula": "MoO2", "space_group": "P2_1/c", "lattice_lengths_A": [5.534, 4.865, 5.636], "face": "(10-1)", "cells_in_the_ending": 1, "outer_planes_before_relaxing": "O₂, Mo₂ at 1.1 Å, O₂ at 2.2 Å, O₂ at 2.5 Å (the cut goes through a plane of O₃, and leaves it partly filled, with O₂)", "on_the_relaxed_bare_face": "each element's outermost atom lies at a depth of 0.0 Å for O and 1.2 Å for Mo", "note": "The lattice lengths are the unstrained crystal's, and the bare levels the strained film's.", "bare_work_function_eV": 4.76}, "fit": "4 cells of MoO₂(10-1) on 6 of SnSe(010), with [010] along [201], in 108.0 Å² and 216 atoms; the film is strained by +4.5% and −4.6% in the plane and +0.7% along its normal", "values": {"electron_barrier_eV": 0.47, "hole_barrier_eV": 0.02, "work_of_separation_J_per_m2": 0.28, "shortest_distance_across_A": 2.87, "interface_dipole_eV": 0.36}, "standard_errors": {"electron_barrier_eV": 0.2, "hole_barrier_eV": 0.2, "interface_dipole_eV": 0.2}, "definitions": {"electron_barrier_eV": "The substrate's conduction edge less the Fermi level.", "hole_barrier_eV": "The Fermi level less the substrate's valence edge.", "work_of_separation_J_per_m2": "The energy to part the interface into two relaxed slabs, with the film still strained.", "shortest_distance_across_A": "The shortest distance between an atom of the substrate and one of the film.", "interface_dipole_eV": "How far joining raises the film's levels against the substrate's, from where a common vacuum level puts them.", "standard_errors": "Rough allowances for tied endings, a field in a slab, charge in r²SCAN's bands or a semimetal's gap on the k-mesh. They aren't statistical, and leave out the method's own error."}, "search": ["the learned potential PET-MAD, with D3's dispersion, relaxed 32 placings, and has a work of separation of 0.28 J/m² for this one", "SnSe ends, before relaxing and in one cell of its face, in SnSe, SnSe at 2.8 Å", "MoO₂ ends, before relaxing and in one cell of its face, in O₂, Mo₂ at 1.1 Å, O₂ at 2.2 Å, O₂ at 2.5 Å (the cut goes through a plane of O₃, and leaves it partly filled, with O₂)"], "other_endings": [], "bonding": "shortest distance across 2.87 Å (O–Sn, the film's atom first); contacts within 1.17 times their covalent radii and 0.7 Å of both atoms' shortest: none", "structure": {"cell_A": [[4.228, 8.51, 0.0], [-8.457, 8.51, 0.0], [0.0, 0.0, 50.4]], "symbols": "Sn Se Se Sn Sn Se Se Sn Sn Se Se Sn Sn Se Se Sn Sn Se Se Sn Sn Se Se Sn Sn Se Se Sn Sn Se Se Sn Sn Se Se Sn Sn Se Se Sn Sn Se Se Sn Sn Se Se Sn Sn Se Se Sn Sn Se Se Sn Sn Se Se Sn Sn Se Se Sn Sn Se Se Sn Sn Se Se Sn Sn Se Se Sn Sn Se Se Sn Sn Se Se Sn Sn Se Se Sn Sn Se Se Sn Sn Se Se Sn O O Mo Mo O O O O Mo Mo O O O O Mo Mo O O O O Mo Mo O O O O Mo Mo O O O O Mo Mo O O O O Mo Mo O O O O Mo Mo O O O O Mo Mo O O O O Mo Mo O O O O Mo Mo O O O O Mo Mo O O O O Mo Mo O O O O Mo Mo O O O O Mo Mo O O O O Mo Mo O O O O Mo Mo O O O O Mo Mo O O O O Mo Mo O O O O Mo Mo O O", "substrate_atoms": 96, "positions_from_the_learned_potential_A": [[-3.31, 4.09, 7.31], [-1.04, 6.31, 7.56], [-3.16, 4.18, 10.01], [-1.21, 6.19, 10.26], [-3.17, 6.38, 13.25], [-1.06, 4.26, 13.49], [-3.17, 6.38, 15.95], [-1.06, 4.26, 16.2], [-3.17, 4.26, 19.12], [-1.06, 6.38, 19.36], [-3.17, 4.26, 21.82], [-1.06, 6.38, 22.07], [-3.19, 6.05, 25.06], [-0.86, 8.25, 25.28], [-3.23, 6.37, 27.76], [-1.08, 3.94, 28.02], [-3.31, 8.34, 7.31], [-1.04, 10.57, 7.56], [-3.16, 8.43, 10.01], [-1.21, 10.45, 10.26], [-3.17, 10.64, 13.25], [-1.06, 8.51, 13.49], [-3.17, 10.64, 15.95], [-1.06, 8.51, 16.2], [-3.17, 8.51, 19.12], [-1.06, 10.64, 19.36], [-3.17, 8.51, 21.82], [-1.06, 10.64, 22.07], [-3.25, 10.38, 25.06], [-1.02, 12.67, 25.23], [-2.98, 10.37, 27.75], [-1.15, 8.27, 28.02], [-3.31, 12.6, 7.31], [-5.26, 6.31, 7.56], [-3.16, 12.69, 10.01], [-5.44, 6.19, 10.26], [-3.17, 14.89, 13.25], [-1.06, 12.77, 13.49], [-3.17, 14.89, 15.95], [-1.06, 12.77, 16.2], [-3.17, 12.77, 19.12], [-5.29, 6.38, 19.36], [-3.17, 12.77, 21.82], [-5.29, 6.38, 22.07], [-3.15, 14.48, 25.04], [-5.33, 8.47, 25.18], [-3.12, 14.78, 27.72], [-1.01, 12.44, 27.97], [-7.54, 8.34, 7.31], [-5.26, 10.57, 7.56], [-7.38, 8.43, 10.01], [-5.44, 10.45, 10.26], [1.06, 2.13, 13.25], [-5.29, 8.51, 13.49], [1.06, 2.13, 15.95], [-5.29, 8.51, 16.2], [-7.4, 8.51, 19.12], [-5.29, 10.64, 19.36], [-7.4, 8.51, 21.82], [-5.29, 10.64, 22.07], [-7.45, 10.31, 25.02], [-5.09, 12.49, 25.33], [1.02, 2.11, 27.7], [-5.32, 8.25, 27.89], [0.92, 4.09, 7.31], [-5.26, 14.82, 7.56], [1.07, 4.18, 10.01], [3.02, 6.19, 10.26], [1.06, 6.38, 13.25], [-5.29, 12.77, 13.49], [1.06, 6.38, 15.95], [-5.29, 12.77, 16.2], [1.06, 4.26, 19.12], [3.17, 6.38, 19.36], [1.06, 4.26, 21.82], [3.17, 6.38, 22.07], [0.96, 6.12, 24.98], [3.22, 8.41, 25.35], [1.27, 6.12, 27.64], [-5.38, 12.52, 28.04], [0.92, 8.34, 7.31], [-1.04, 2.06, 7.56], [1.07, 8.43, 10.01], [-1.21, 1.94, 10.26], [1.06, 10.64, 13.25], [3.17, 8.51, 13.49], [1.06, 10.64, 15.95], [3.17, 8.51, 16.2], [1.06, 8.51, 19.12], [-1.06, 2.13, 19.36], [1.06, 8.51, 21.82], [-1.06, 2.13, 22.07], [1.1, 10.22, 25.07], [-1.09, 4.22, 25.28], [1.11, 10.55, 27.76], [3.2, 8.09, 28.09], [0.52, 6.7, 43.09], [-2.27, 7.11, 42.68], [1.8, 6.18, 41.79], [-0.65, 7.12, 41.63], [-1.6, 8.72, 40.91], [1.11, 7.66, 40.7], [1.31, 5.0, 40.41], [-1.25, 5.95, 40.29], [-1.1, 9.88, 39.35], [-0.22, 4.52, 39.22], [-0.02, 8.44, 38.37], [2.66, 7.25, 38.2], [-2.41, 6.76, 37.99], [0.35, 5.76, 37.8], [-0.76, 7.26, 36.96], [-3.12, 8.13, 36.76], [1.07, 7.52, 35.93], [-1.46, 8.66, 35.75], [-1.23, 6.02, 35.51], [1.42, 4.83, 35.33], [1.63, 8.75, 34.51], [-2.78, 5.51, 34.37], [2.67, 7.29, 33.43], [0.08, 8.25, 33.33], [0.3, 5.55, 32.96], [-2.28, 6.66, 32.81], [2.04, 6.15, 32.11], [-0.39, 7.08, 31.96], [-1.63, 8.24, 30.99], [0.95, 6.73, 30.63], [-1.6, 2.44, 43.09], [-0.16, 11.37, 42.68], [-0.31, 1.92, 41.79], [-2.76, 2.87, 41.63], [-3.71, 4.46, 40.91], [-1.0, 3.41, 40.7], [3.43, 9.26, 40.41], [0.86, 10.2, 40.29], [-3.21, 5.63, 39.35], [1.89, 8.77, 39.22], [-2.13, 4.19, 38.37], [0.55, 3.0, 38.2], [-0.29, 11.02, 37.99], [2.46, 10.02, 37.8], [-2.88, 3.01, 36.96], [-1.0, 12.38, 36.76], [-1.05, 3.26, 35.93], [-3.57, 4.4, 35.74], [0.88, 10.28, 35.51], [3.54, 9.09, 35.33], [-0.49, 4.48, 34.51], [-0.66, 9.77, 34.38], [0.55, 3.03, 33.44], [-2.03, 3.99, 33.3], [2.41, 9.82, 32.97], [-0.16, 10.92, 32.82], [-0.07, 1.89, 32.09], [-2.52, 2.82, 31.93], [-3.76, 3.95, 30.97], [-1.18, 2.42, 30.61], [-4.77, 8.82, 43.09], [-7.56, 9.24, 42.68], [-3.49, 8.31, 41.79], [-5.93, 9.25, 41.63], [-6.88, 10.85, 40.91], [-4.17, 9.79, 40.7], [-3.97, 7.13, 40.41], [-6.54, 8.08, 40.29], [-6.38, 12.01, 39.35], [-5.51, 6.64, 39.22], [-5.3, 10.57, 38.37], [-2.63, 9.38, 38.2], [-7.69, 8.89, 37.99], [-4.93, 7.89, 37.8], [-6.05, 9.39, 36.96], [0.06, 1.74, 36.76], [-4.21, 9.64, 35.93], [-6.74, 10.78, 35.75], [-6.52, 8.15, 35.5], [-3.86, 6.96, 35.33], [-3.66, 10.88, 34.51], [-3.83, 16.15, 34.37], [-2.61, 9.43, 33.43], [-5.2, 10.37, 33.33], [-4.99, 7.69, 32.96], [-7.56, 8.79, 32.8], [-3.23, 8.27, 32.11], [-5.67, 9.21, 31.93], [-6.88, 10.4, 31.03], [-4.34, 8.79, 30.62], [-2.65, 13.08, 43.09], [-5.44, 13.49, 42.68], [-1.37, 12.56, 41.79], [-3.82, 13.51, 41.63], [-4.77, 15.1, 40.91], [-2.06, 14.05, 40.7], [-1.86, 11.38, 40.41], [-4.42, 12.33, 40.29], [-4.27, 16.27, 39.35], [-3.39, 10.9, 39.22], [-3.19, 14.82, 38.37], [-4.74, 5.13, 38.2], [-5.58, 13.14, 37.99], [-2.82, 12.14, 37.8], [-3.94, 13.64, 36.96], [2.17, 6.0, 36.76], [-2.1, 13.9, 35.92], [-4.63, 15.04, 35.74], [-4.41, 12.41, 35.5], [-1.75, 11.22, 35.34], [-5.77, 6.62, 34.5], [-5.95, 11.89, 34.37], [-4.73, 5.17, 33.42], [-3.09, 14.63, 33.31], [-2.88, 11.94, 32.96], [-5.45, 13.04, 32.8], [-1.13, 12.52, 32.1], [-3.57, 13.47, 31.92], [-4.81, 14.62, 30.99], [-2.25, 13.03, 30.61]], "relaxed_positions_A": [[-3.31, 4.09, 7.31], [-1.04, 6.31, 7.56], [-3.16, 4.18, 10.01], [-1.21, 6.19, 10.26], [-3.17, 6.38, 13.25], [-1.06, 4.26, 13.49], [-3.17, 6.38, 15.95], [-1.06, 4.26, 16.2], [-3.17, 4.26, 19.12], [-1.06, 6.38, 19.36], [-3.17, 4.26, 21.82], [-1.06, 6.38, 22.07], [-3.2, 6.16, 25.08], [-0.97, 8.43, 25.22], [-3.23, 6.43, 27.81], [-1.08, 4.04, 28.03], [-3.31, 8.34, 7.31], [-1.04, 10.57, 7.56], [-3.16, 8.43, 10.01], [-1.21, 10.45, 10.26], [-3.17, 10.64, 13.25], [-1.06, 8.51, 13.49], [-3.17, 10.64, 15.95], [-1.06, 8.51, 16.2], [-3.17, 8.51, 19.12], [-1.06, 10.64, 19.36], [-3.17, 8.51, 21.82], [-1.06, 10.64, 22.07], [-3.22, 10.44, 25.06], [-1.02, 12.72, 25.19], [-3.09, 10.54, 27.79], [-1.15, 8.37, 27.93], [-3.31, 12.6, 7.31], [-5.26, 6.31, 7.56], [-3.16, 12.69, 10.01], [-5.44, 6.19, 10.26], [-3.17, 14.89, 13.25], [-1.06, 12.77, 13.49], [-3.17, 14.89, 15.95], [-1.06, 12.77, 16.2], [-3.17, 12.77, 19.12], [-5.29, 6.38, 19.36], [-3.17, 12.77, 21.82], [-5.29, 6.38, 22.07], [-3.18, 14.61, 25.07], [-5.31, 8.52, 25.14], [-3.14, 14.83, 27.79], [-1.08, 12.57, 27.92], [-7.54, 8.34, 7.31], [-5.26, 10.57, 7.56], [-7.38, 8.43, 10.01], [-5.44, 10.45, 10.26], [1.06, 2.13, 13.25], [-5.29, 8.51, 13.49], [1.06, 2.13, 15.95], [-5.29, 8.51, 16.2], [-7.4, 8.51, 19.12], [-5.29, 10.64, 19.36], [-7.4, 8.51, 21.82], [-5.29, 10.64, 22.07], [-7.45, 10.41, 25.03], [-5.2, 12.66, 25.35], [1.01, 2.17, 27.73], [-5.32, 8.34, 27.86], [0.92, 4.09, 7.31], [-5.26, 14.82, 7.56], [1.07, 4.18, 10.01], [3.02, 6.19, 10.26], [1.06, 6.38, 13.25], [-5.29, 12.77, 13.49], [1.06, 6.38, 15.95], [-5.29, 12.77, 16.2], [1.06, 4.26, 19.12], [3.17, 6.38, 19.36], [1.06, 4.26, 21.82], [3.17, 6.38, 22.07], [1.0, 6.15, 24.95], [3.21, 8.47, 25.33], [1.17, 6.29, 27.62], [-5.42, 12.62, 28.05], [0.92, 8.34, 7.31], [-1.04, 2.06, 7.56], [1.07, 8.43, 10.01], [-1.21, 1.94, 10.26], [1.06, 10.64, 13.25], [3.17, 8.51, 13.49], [1.06, 10.64, 15.95], [3.17, 8.51, 16.2], [1.06, 8.51, 19.12], [-1.06, 2.13, 19.36], [1.06, 8.51, 21.82], [-1.06, 2.13, 22.07], [1.07, 10.36, 25.1], [-1.09, 4.28, 25.31], [1.11, 10.6, 27.83], [3.15, 8.24, 28.04], [0.52, 6.68, 42.99], [-2.28, 7.09, 42.58], [1.8, 6.16, 41.7], [-0.65, 7.11, 41.53], [-1.6, 8.7, 40.81], [1.11, 7.65, 40.61], [1.31, 4.98, 40.32], [-1.26, 5.93, 40.19], [-1.1, 9.87, 39.25], [-0.22, 4.5, 39.12], [-0.02, 8.42, 38.28], [2.66, 7.24, 38.1], [-2.41, 6.74, 37.89], [0.35, 5.74, 37.7], [-0.77, 7.24, 36.86], [-3.12, 8.11, 36.67], [1.06, 7.51, 35.84], [-1.45, 8.64, 35.67], [-1.25, 5.99, 35.42], [1.43, 4.81, 35.23], [1.62, 8.74, 34.39], [-2.78, 5.47, 34.27], [2.67, 7.27, 33.39], [0.07, 8.2, 33.25], [0.26, 5.56, 32.9], [-2.27, 6.65, 32.7], [2.09, 6.12, 32.02], [-0.4, 7.06, 31.79], [-1.55, 8.39, 31.05], [0.87, 6.44, 30.57], [-1.6, 2.42, 42.99], [-0.16, 11.35, 42.58], [-0.32, 1.91, 41.7], [-2.77, 2.85, 41.53], [-3.71, 4.45, 40.81], [-1.0, 3.39, 40.61], [3.42, 9.24, 40.32], [0.86, 10.19, 40.19], [-3.22, 5.61, 39.25], [1.89, 8.76, 39.12], [-2.13, 4.17, 38.28], [0.54, 2.98, 38.1], [-0.3, 11.0, 37.89], [2.46, 10.0, 37.7], [-2.88, 2.99, 36.86], [-1.0, 12.37, 36.67], [-1.06, 3.25, 35.84], [-3.57, 4.38, 35.66], [0.87, 10.25, 35.43], [3.55, 9.07, 35.23], [-0.5, 4.48, 34.39], [-0.66, 9.73, 34.28], [0.56, 3.01, 33.39], [-2.05, 3.94, 33.24], [2.37, 9.82, 32.89], [-0.17, 10.9, 32.7], [-0.02, 1.87, 32.01], [-2.52, 2.8, 31.76], [-3.68, 4.11, 31.02], [-1.21, 2.2, 30.55], [-4.77, 8.81, 42.99], [-7.56, 9.22, 42.58], [-3.49, 8.29, 41.7], [-5.94, 9.23, 41.53], [-6.88, 10.83, 40.81], [-4.18, 9.77, 40.61], [-3.98, 7.11, 40.32], [-6.54, 8.06, 40.19], [-6.39, 11.99, 39.25], [-5.51, 6.63, 39.12], [-5.31, 10.55, 38.28], [-2.63, 9.37, 38.1], [-7.7, 8.87, 37.89], [-4.94, 7.87, 37.7], [-6.05, 9.37, 36.86], [0.05, 1.73, 36.67], [-4.23, 9.63, 35.84], [-6.74, 10.77, 35.67], [-6.53, 8.12, 35.42], [-3.85, 6.94, 35.23], [-3.67, 10.87, 34.39], [-3.83, 16.11, 34.27], [-2.61, 9.4, 33.4], [-5.21, 10.33, 33.25], [-5.02, 7.69, 32.9], [-7.56, 8.77, 32.69], [-3.2, 8.25, 32.02], [-5.69, 9.19, 31.78], [-6.83, 10.52, 31.05], [-4.39, 8.57, 30.56], [-2.66, 13.06, 42.99], [-5.45, 13.48, 42.58], [-1.37, 12.55, 41.7], [-3.82, 13.49, 41.53], [-4.77, 15.09, 40.81], [-2.06, 14.03, 40.61], [-1.86, 11.37, 40.32], [-4.43, 12.32, 40.19], [-4.27, 16.25, 39.25], [-3.39, 10.88, 39.12], [-3.19, 14.81, 38.28], [-4.74, 5.11, 38.1], [-5.58, 13.13, 37.89], [-2.82, 12.13, 37.7], [-3.94, 13.63, 36.86], [2.17, 5.98, 36.67], [-2.12, 13.89, 35.84], [-4.62, 15.02, 35.67], [-4.42, 12.38, 35.43], [-1.74, 11.2, 35.23], [-5.79, 6.61, 34.39], [-5.95, 11.86, 34.27], [-4.73, 5.14, 33.38], [-3.1, 14.58, 33.24], [-2.92, 11.95, 32.89], [-5.45, 13.04, 32.7], [-1.09, 12.5, 32.02], [-3.58, 13.43, 31.75], [-4.73, 14.77, 31.04], [-2.29, 12.78, 30.54]], "largest_force_eV_per_A": 0.059}, "notes_on_the_results": {"warnings": ["The Fermi level has reached r²SCAN's own valence band, whose carriers hold it back, so the barriers are less sure. The edges are read just behind the relaxed atoms."]}, "run_times": ["structure search with the learned potential PET-MAD and D3 (216 atoms): 473 s on 16 vCPUs (AMD EPYC).", "r²SCAN+rVV10 potentials and edges of a bulk crystal in our DFT code (4 atoms): 6 s on 16 vCPUs (AMD EPYC).", "HSE06 band edges of a bulk crystal in our DFT code (4 atoms): 9 s on 16 vCPUs (AMD EPYC).", "r²SCAN+rVV10 relaxation of a slab in our DFT code, 3 runs (96 to 216 atoms): 114 to 3,173 s each on 16 vCPUs (Intel Xeon).", "r²SCAN+rVV10 single point of a slab in our DFT code (216 atoms): 455 s on 60 vCPUs (Intel Xeon).", "r²SCAN+rVV10 single point of a slab in our DFT code, 2 runs (96 to 120 atoms): 156 to 182 s each on 16 vCPUs (Intel Xeon)."]}